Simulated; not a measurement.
{"material": "amorphous Si₄₁Al₃₃Y₂₆ oxide", "family": "silicate, aluminate and oxynitride glasses", "design": {"Al": 33, "Mg": 0, "Sr": 0, "La": 0, "Y": 26, "Sc": 0, "Ta": 0, "Ti": 0, "nitrogen": 0}, "nominal_atomic_percent": {"Si": 15.16, "Al": 12.2, "Y": 9.61, "O": 63.03}, "method": "One small cell of this glass, which a learned potential quenched from the melt. r²SCAN in the DFT code relaxed the atoms without spin, in a cell whose volume the potential had set, and HSE06 was run on the result. A gap lies between a cell's highest filled and lowest empty levels at Γ, so tail and defect states count. The formation energy is from the elements' crystals and O₂ and N₂ molecules, with no correction. The quench is many orders of magnitude faster than any real melt's, and the glass has no hydrogen or pores, so a deposited film may be denser or lighter. This composition may crystallise or unmix when it is really melted.", "check_against_measurements": "None of these values has been checked against measurements.", "atoms_in_the_cell": {"Al": 9, "O": 50, "Si": 13, "Y": 7}, "shows_crystalline_order": false, "formation_energy_ev_per_atom": -3.196, "r2scan_gap_ev": 4.828, "hse06_gap_ev": 5.914, "relaxation": {"converged": true, "steps": 7, "energy_change_ev": -0.108, "largest_force_left_ev_per_angstrom": 0.043}, "structure_from_the_learned_potential": {"cubic_cell_side_angstrom": 10.174, "positions_angstrom": {"Al": [[9.893, 1.768, 8.807], [1.485, 4.027, 5.73], [4.0, 4.401, 7.805], [3.426, 0.171, 7.529], [1.007, 5.019, 8.606], [4.169, 7.091, 3.625], [1.159, 9.664, 9.347], [2.446, 8.654, 2.409], [6.812, 3.875, 2.9]], "O": [[0.395, 4.037, 2.182], [7.373, 2.704, 1.703], [5.638, 1.151, 9.851], [1.393, 5.319, 0.211], [3.801, 7.356, 1.874], [3.282, 1.504, 8.708], [4.844, 3.913, 6.387], [3.738, 9.847, 2.513], [2.606, 9.16, 8.509], [9.976, 8.463, 9.166], [0.094, 0.395, 5.03], [7.226, 9.838, 8.218], [2.867, 3.61, 4.66], [4.316, 6.043, 8.405], [1.54, 1.594, 2.979], [0.208, 6.773, 2.188], [0.422, 0.602, 7.714], [5.859, 7.832, 3.686], [4.762, 3.574, 9.149], [7.151, 9.006, 5.641], [8.125, 4.33, 6.588], [8.827, 5.347, 0.649], [8.539, 8.439, 3.476], [3.619, 2.307, 1.056], [4.491, 5.698, 4.503], [6.322, 0.567, 2.789], [9.573, 5.901, 8.269], [9.13, 0.857, 2.627], [2.235, 4.39, 7.385], [6.721, 5.867, 9.538], [4.954, 9.8, 6.944], [10.136, 7.959, 6.502], [0.162, 3.437, 9.045], [8.111, 4.126, 3.983], [6.333, 7.509, 7.495], [2.535, 0.694, 6.087], [6.467, 5.314, 1.965], [2.542, 7.712, 4.003], [0.603, 2.617, 6.131], [5.306, 3.317, 3.761], [1.604, 6.725, 8.228], [7.734, 0.195, 0.651], [0.154, 5.177, 5.219], [0.805, 9.276, 3.003], [5.131, 8.019, 9.803], [0.423, 0.912, 0.025], [7.504, 7.653, 1.095], [8.046, 6.53, 5.002], [8.121, 1.974, 8.919], [1.683, 8.779, 0.746]], "Si": [[6.37, 9.082, 7.038], [5.645, 6.891, 8.791], [7.13, 0.754, 9.377], [7.36, 6.082, 0.91], [0.971, 1.069, 6.228], [7.345, 7.929, 4.427], [4.329, 2.156, 9.745], [4.408, 4.172, 4.877], [0.107, 7.369, 7.963], [8.629, 4.97, 5.224], [7.609, 1.175, 2.067], [0.356, 0.607, 3.452], [0.182, 5.391, 1.385]], "Y": [[0.318, 7.48, 4.473], [2.954, 7.313, 9.852], [9.459, 8.702, 1.364], [5.614, 8.917, 1.658], [3.837, 1.632, 3.226], [1.408, 2.663, 0.996], [8.124, 4.293, 8.636]]}}, "structure_relaxed_by_dft": {"cubic_cell_side_angstrom": 10.174, "positions_angstrom": {"Al": [[9.91, 1.753, 8.79], [1.468, 4.012, 5.728], [3.99, 4.429, 7.774], [3.43, 0.157, 7.546], [1.011, 5.018, 8.619], [4.154, 7.087, 3.637], [1.161, 9.648, 9.344], [2.441, 8.655, 2.395], [6.796, 3.897, 2.902]], "O": [[0.343, 4.005, 2.2], [7.339, 2.699, 1.735], [5.659, 1.224, 9.798], [1.378, 5.267, 0.234], [3.819, 7.373, 1.882], [3.271, 1.476, 8.748], [4.853, 3.885, 6.39], [3.729, 9.86, 2.467], [2.609, 9.136, 8.518], [9.96, 8.447, 9.174], [0.128, 0.378, 5.019], [7.255, 9.841, 8.239], [2.864, 3.599, 4.67], [4.346, 6.075, 8.347], [1.542, 1.591, 2.97], [0.181, 6.745, 2.192], [0.438, 0.573, 7.714], [5.866, 7.818, 3.691], [4.661, 3.623, 9.174], [7.155, 9.037, 5.634], [8.082, 4.359, 6.564], [8.817, 5.312, 0.638], [8.522, 8.479, 3.46], [3.641, 2.32, 1.081], [4.458, 5.715, 4.56], [6.301, 0.543, 2.802], [9.586, 5.885, 8.245], [9.112, 0.915, 2.659], [2.221, 4.396, 7.38], [6.724, 5.844, 9.511], [4.979, 9.798, 6.989], [0.006, 7.963, 6.527], [0.17, 3.421, 9.033], [8.108, 4.17, 3.962], [6.396, 7.51, 7.482], [2.541, 0.691, 6.109], [6.442, 5.313, 1.941], [2.53, 7.734, 3.992], [0.586, 2.604, 6.151], [5.299, 3.336, 3.766], [1.61, 6.72, 8.278], [7.718, 0.209, 0.666], [0.154, 5.185, 5.221], [0.79, 9.295, 2.958], [5.159, 8.029, 9.781], [0.434, 0.903, 0.02], [7.505, 7.623, 1.089], [8.085, 6.569, 4.999], [8.144, 1.978, 8.907], [1.673, 8.726, 0.73]], "Si": [[6.402, 9.091, 7.053], [5.675, 6.895, 8.765], [7.149, 0.777, 9.381], [7.361, 6.051, 0.886], [0.974, 1.057, 6.233], [7.352, 7.949, 4.431], [4.312, 2.175, 9.753], [4.399, 4.174, 4.883], [0.125, 7.36, 7.977], [8.634, 5.001, 5.21], [7.59, 1.173, 2.094], [0.345, 0.612, 3.44], [0.156, 5.355, 1.396]], "Y": [[0.308, 7.516, 4.485], [2.998, 7.309, 9.848], [9.463, 8.656, 1.346], [5.614, 8.884, 1.679], [3.855, 1.608, 3.237], [1.408, 2.68, 0.996], [8.138, 4.289, 8.588]]}}, "run_times": ["a learned potential's quench at 7 K/ps in LAMMPS, 4 melts to a run, 4 runs (403 atoms): 3,489 to 4,360 s each on 4 vCPUs (AMD EPYC).", "a learned potential's quench of 6 small cells in LAMMPS (81 atoms): 202 s on 4 vCPUs (AMD EPYC).", "r²SCAN relaxation, 6 runs (79 to 81 atoms): 24 to 53 s each on 16 vCPUs (Intel Xeon).", "r²SCAN single point, 6 runs (79 to 81 atoms): 8 to 12 s each on 16 vCPUs (Intel Xeon).", "HSE06 single point, 6 runs (79 to 81 atoms): 19 to 32 s each on 16 vCPUs (Intel Xeon)."]}